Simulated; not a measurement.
{"reaction": "Ru(EtCp)(dmpd) + CH3 → Ru(cyclo[C(CH2CH2)CHCHCHCH])(dmpd) + CH4", "what": "Abstraction in the gas: CH3 takes H from C.", "abbreviations": {"dmpd": "2,4-dimethylpentadienyl, C7H11", "EtCp": "ethylcyclopentadienyl, C7H9"}, "about": "One reaction of two uncharged molecules in the gas. The first is a precursor for atomic layer or chemical vapour deposition, a fragment of one or the product of its earlier exchanges, and the other a co-reactant, etchant, by-product or radical that it may meet. Such reactions run where doses overlap, and are only analogues of those on a surface. The reaction was listed by rule, so the same pair may react faster in another way, and its molecules may never have been made. Each is taken as a monomer, though some, such as BH3 and many of Al's, dimerise. Formulas show which atoms are joined, and no multiple bonds.", "method": {"program": "PySCF 2.15.1, in Gaussian basis sets with density fitting. Elements beyond Kr have scalar-relativistic core potentials, and lighter ones no relativity.", "search": "The learned potential OrbMol-v2 searched each molecule's shapes, conformers and spins. It sought the path from random guesses with the bonds half made, and by drawing the free molecules together, and followed each saddle down on both sides. Isomers of one complex are taken to interconvert freely.", "structures": "The lowest few forms of each molecule and the lowest path's saddles were relaxed in ωB97X-D3(BJ), in def2-TZVP with def2-SVP on C and H. So were that path's intermediates, and the reactants' complex and the deepest one where the potential binds them by over 34 kJ/mol, in one whole spin. That functional also gave the harmonic vibrations (by finite differences), the dipoles, the Mayer bond orders and the Hirshfeld charges, whose free atoms are spherical, spin-restricted Hartree–Fock ones.", "energies": "Single points on those structures in def2-TZVPD, with no counterpoise correction. ωB97M-V is the main method, and each molecule has the spin that is lowest in it. Open shells are unrestricted, and so is a singlet saddle, pair's complex or molecule with a partly filled d shell, where ωB97X-D3(BJ) finds that lower. Those states were tested for stability only in that functional, from which the others start. The d⁰ molecules of Cr, Ru and Os were tested too, unless a doubt says otherwise, but are taken as open shells only where all four functionals prefer that by 8 kJ/mol or more, since exact exchange favours it. Other singlet molecules are restricted and untested. r²SCAN has no exact exchange, and usually puts barriers too low. Spin–orbit coupling is left out, but for the levels of free O, OH and halogen atoms, which are from separate first-order PBE0 runs in our DFT code.", "thermal_terms": "Ideal gases at 1 bar, of rigid rotors with unscaled harmonic vibrations, each in one conformer. The entropy of modes under about 100 cm⁻¹ is damped by Grimme's formula. All the methods share these terms.", "rates": "Transition-state theory from the free reactants over each saddle, with Eckart's tunnelling. That is in series with their meeting, as hard spheres 5 Å across, and with the products' parting, by detailed balance with such a meeting (or for a single product, with its falling apart at kT/h). They're forward rates, in the limit of high pressure, with any complex in a steady state. An error of 10 kJ/mol changes one eightfold at 300 °C. The shared entropies' error can be tenfold too, and isn't in the spread."}, "known_errors": ["Against measurements on small molecules, ωB97M-V missed three of our five marks. Its reaction enthalpies are off by 7 kJ/mol on average (8%) in 27 cases with no transition metal, which passed, and by 20 (24%) in 14 with one, which missed. Its 16 rates of abstraction are off threefold on average, which passed. Its 12 other rates are off twentyfold, and their changes between like cases by 106%, which missed. The worst are its only two of transition metals: Ti(NMe2)4 with NH3 is ten million times too slow, for no known reason, and Fe(CO)4 with H2, which changes spin, 20,000 times too fast. Its 20 activation energies are off by 7 kJ/mol (42%), which missed. In that order CCSD(T), which lacks that Ti case, is off by 6%, 16%, elevenfold, eightfold and 21%. Four more cases have no calculated rate. Nearly all the rates are of silanes and germanes, and none is of Mo, W, Ru, Rh or Ir, nor of an exchange between centres, a silylation, an addition to an oxo or a transfer of O.", "In 47 random cases with a rate, most of them small, a separate search from other random starts gave one over ten times higher in 1 (2%), by 300,000 times, and over ten times lower in 2.", "DFT refines only the potential's lowest saddle for a stage, unless that fails. "], "molecules": {"Ru(EtCp)(dmpd)": {"spin": "singlet", "reacting_bonds": ["C–H 1.10 Å, order 0.97"], "charges_e": ["Ru +0.34", "C -0.12"], "dipole_D": 1.03, "symmetry_number": 1}, "CH3": {"spin": "doublet", "dipole_D": 0.0, "symmetry_number": 6}, "Ru(cyclo[C(CH2CH2)CHCHCHCH])(dmpd)": {"search": "This form is from a further search, which started from a like molecule's form. It's 43 kJ/mol under the first search's in ωB97M-V, from which the path was sought.", "spin": "doublet", "charges_e": ["Ru +0.34"], "dipole_D": 1.53, "symmetry_number": 1}, "CH4": {"spin": "singlet", "reacting_bonds": ["C–H 1.10 Å, order 1.00"], "dipole_D": 0.0, "symmetry_number": 12}}, "reaction_enthalpy_at_298_K_kJ_mol": {"ωB97M-V": -15.3, "PW6B95-D3(BJ)": -20.2, "PBE0-D3(BJ)": -17.5, "r²SCAN-D4": -17.6, "range": "4.9 kJ/mol, 28% of their mean size", "signs": "agree"}, "of_which_zero_point_kJ_mol": -0.2, "reaction_entropy_at_298_K_J_mol_K": 0.4, "ωB97M-V_reaction_free_energy_at_1_bar_kJ_mol": {"100 °C": -15.6, "200 °C": -15.7, "300 °C": -15.9, "400 °C": -16.1}, "paths": [{"whole_spin": "doublet", "tries": 224, "path": "The lowest found. A lower one may exist.", "stages": [{"saddle_between": "the reactants' complex and the products' complex, by descents on the potential, whose saddle is like this one", "imaginary_mode_cm-1": "1854i", "enthalpy_over_the_free_reactants_at_298_K_kJ_mol": {"ωB97M-V": 53.0, "PW6B95-D3(BJ)": 42.7, "PBE0-D3(BJ)": 39.1, "r²SCAN-D4": 39.4, "range": "13.9 kJ/mol, 32% of their mean size", "signs": "agree"}, "of_which_zero_point_kJ_mol": -3.1, "entropy_at_298_K_J_mol_K": -145.2, "parting": ["C–H 1.33 Å, order 0.52"], "forming": ["C–H 1.36 Å, order 0.55"], "charge_on_the_first_reactants_atoms_e": 0.03, "spin_on_them": 0.51, "structure_Å": "Ru 0.00 0.00 0.00; C -0.15 -1.72 1.28; H 0.25 -2.67 0.91; H -1.12 -1.82 1.77; C 0.85 -0.81 1.78; C 2.29 -1.24 1.90; H 2.49 -1.65 2.91; H 2.99 -0.40 1.73; H 2.52 -2.03 1.18; C 0.54 0.57 2.01; H 1.38 1.21 2.28; C -0.67 1.23 1.61; C -1.78 0.49 1.09; H -2.54 1.10 0.59; H -2.20 -0.36 1.63; C -0.66 2.74 1.58; H -1.07 3.15 2.52; H -1.30 3.11 0.76; H 0.35 3.15 1.44; C -2.97 -0.49 -2.87; H -2.51 -1.17 -3.59; H -3.99 -0.23 -3.17; H -3.17 -1.25 -1.79; C -2.12 0.72 -2.51; H -2.62 1.32 -1.74; H -2.05 1.38 -3.40; C -0.72 0.40 -2.07; C 0.26 1.38 -1.70; H 0.09 2.46 -1.66; C 1.50 0.71 -1.43; H 2.44 1.19 -1.15; C 1.28 -0.69 -1.61; H 2.03 -1.48 -1.50; C -0.09 -0.88 -2.01; H -0.56 -1.83 -2.23; C -3.40 -2.03 -0.70; H -3.85 -2.95 -1.10; H -2.41 -2.17 -0.26; H -4.08 -1.45 -0.07"}], "lowest_complexes_found": [{"what": "the reactants' complex", "enthalpy_over_the_free_reactants_at_298_K_kJ_mol": {"ωB97M-V": -31.7, "PW6B95-D3(BJ)": -26.4, "PBE0-D3(BJ)": -26.8, "r²SCAN-D4": -27.7, "range": "5.3 kJ/mol, 19% of their mean size", "signs": "agree"}, "entropy_at_298_K_J_mol_K": -136.5, "parting": ["C–H 1.10 Å, order 0.96"], "forming": ["C–H 2.93 Å, order 0.00"], "other_bonds_between_the_two": ["Ru–C 2.08 Å, order 0.99"], "charge_on_the_first_reactants_atoms_e": 0.21, "spin_on_them": 0.95}]}], "rates": {"°C": [100, 200, 300, 400], "log10_rate_constant_cm3_per_molecule_and_s": {"ωB97M-V": [-20.3, -19.1, -18.2, -17.5], "PW6B95-D3(BJ)": [-18.9, -18.0, -17.2, -16.7], "PBE0-D3(BJ)": [-18.4, -17.6, -16.9, -16.4], "r²SCAN-D4": [-18.5, -17.6, -16.9, -16.4], "range": [1.9, 1.5, 1.3, 1.1]}, "ωB97M-V_log10_chance_per_collision": [-11.1, -9.9, -9.0, -8.4], "ωB97M-V_limited_at_300_°C_by": "a saddle", "ωB97M-V_tunnelling_factor_at_the_highest_saddle": [15.0, 4.7, 2.8, 2.1]}, "run_times": ["search over shapes, conformers and spins, with the learned potential OrbMol-v2, 2 runs (34 to 35 atoms): 311 to 433 s each on 16 vCPUs (AMD EPYC).", "ωB97X-D3(BJ) relaxations and vibrations, and single points in four functionals, in PySCF, 3 runs (34 to 35 atoms): 7,473 to 8,409 s each on 16 vCPUs (AMD EPYC, Intel Xeon).", "search over shapes, conformers and spins, with the learned potential OrbMol-v2, 2 runs (4 to 5 atoms): 9 to 13 s each on 4 vCPUs (AMD EPYC, Intel Xeon).", "ωB97X-D3(BJ) relaxations and vibrations, and single points in four functionals, in PySCF, 2 runs (4 to 5 atoms): 15 to 17 s each on 4 vCPUs (AMD EPYC).", "search for a reaction's path, with the learned potential OrbMol-v2, 2 runs (39 atoms): 1,435 to 2,584 s each on 16 vCPUs (AMD EPYC, Intel Xeon).", "ωB97X-D3(BJ) saddle search and vibrations, and single points in four functionals, in PySCF (39 atoms): 14,056 s on 16 vCPUs (AMD EPYC).", "ωB97X-D3(BJ) relaxation of a complex, its vibrations, and single points in four functionals, in PySCF (39 atoms): 11,197 s on 16 vCPUs (AMD EPYC)."]}